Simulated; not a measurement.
{"series": "Pairs of Sc on a site of Mg with a defect on a site of Mg in rock-salt MgO, at the charge +2", "what_changes": "the partner", "about": "These values are gathered from the members' own records, and the series may have further members that aren't given here. A pair of members is compared in the methods that have both. The methods disagree on it if two put it in opposite orders, each by more than any stated margin, and it's otherwise too close to tell if one is within that margin. Signs are counted likewise. A percentage is null where the mean size is within the margin. Agreement between methods doesn't show that they're right.", "quantities": [{"quantity": "the relaxation volume with the Fermi level tied to the conduction band's edge, in Å³", "methods_and_checks": ["Plane-wave PAW DFT, from supercells' stresses, with each method on its own lattice. Against measurements, and as a share of their mean size, HSE06 missed the volumes of 12 dopants in Si, Ge, GaAs and diamond by 20% on average, the pressure shifts of 16 levels in Si, Ge, GaAs and InP by 19%, and the traceless dipoles of 6 defects in Si and diamond by 26%, with every clear sign right. Most of those levels' shifts are largely the band's own. No other host was checked, and so no oxide or nitride."], "members": [{"member": "B on a site of Mg", "HSE06": 28.8, "DD-r²SCAN": 28.5, "r²SCAN": 27.8}, {"member": "Ga on a site of Mg", "note": "In the search this pair lay above its separated parts at every Fermi level, so it isn't bound, and would last only while they can't move.", "HSE06": 26.1, "DD-r²SCAN": 26.1, "r²SCAN": 25.4}, {"member": "Sc on a site of Mg", "note": "In the search this pair lay above its separated parts at every Fermi level, so it isn't bound, and would last only while they can't move.", "HSE06": 31.2, "DD-r²SCAN": 31.6, "r²SCAN": 30.5}, {"member": "Ti on a site of Mg", "note": "In the search this pair lay above its separated parts at every Fermi level, so it isn't bound, and would last only while they can't move.", "HSE06": 28.5, "DD-r²SCAN": 29.1, "r²SCAN": 27.8}], "agreement": {"margin": 0.7, "all methods": {"on_each_member's_sign": {"agree": 4, "disagree": 0}, "on_each_pair's_order": {"agree": 5, "disagree": 0, "too_close_to_tell": 1}}, "DD-r²SCAN against HSE06": {"on_each_member's_sign": {"agree": 4, "disagree": 0}, "on_each_pair's_order": {"agree": 5, "disagree": 0, "too_close_to_tell": 1}, "mean_difference": 0.175, "mean_absolute_difference_as_percent_of_the_mean_size": 1.1, "mean_absolute_difference_in_changes_between_members_as_percent_of_their_mean_size": 19.9}, "r²SCAN against HSE06": {"on_each_member's_sign": {"agree": 4, "disagree": 0}, "on_each_pair's_order": {"agree": 5, "disagree": 0, "too_close_to_tell": 1}, "mean_difference": -0.775, "mean_absolute_difference_as_percent_of_the_mean_size": 2.7, "mean_absolute_difference_in_changes_between_members_as_percent_of_their_mean_size": 5.8}}}]}